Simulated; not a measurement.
{"formula": "Li4(OH)3I", "space_group": "P2_1/m", "property": "effective masses", "method": {"name": "r²SCAN without spin–orbit coupling or phonons, as the bare bands' conductivity masses, averaged over each edge's carriers at 300 K", "program": "The DFT code and BoltzTraP2 26.3.1", "known_error": "We have no test on bands as narrow as its holes', whose masses depend strongly on the functional, and whose real carriers often hop as small polarons, while in our tests the electrons' masses of 12 semiconductors were 8% off HSE06's."}, "notes": ["A carrier's mass is the harmonic mean over directions.", "The distance to the next band is the least at one k-point, among the states within 0.1 eV of the edge.", "Spin–orbit coupling on its heavy atoms can change the masses markedly.", "The remaining notes are on the crystal's structure and ground state.", "The gap in r²SCAN is typically 20 to 30% too narrow, by our tests.", "With spin–orbit coupling a gap in r²SCAN is usually too narrow, so it needn't be nearer the real one than the gap without."], "structure": {"cell": {"a": 5.436, "b": 7.798, "c": 6.954, "beta": 92.93}, "sites": [["Li", "2e", 0.0891, 0.25, 0.284], ["Li", "2e", 0.4201, 0.25, 0.0717], ["Li", "4f", 0.1525, 0.5287, 0.8801], ["O", "2e", 0.7402, 0.25, 0.2084], ["O", "4f", 0.2052, 0.0617, 0.1348], ["H", "2e", 0.665, 0.25, 0.3313], ["H", "4f", 0.294, 0.5198, 0.2161], ["I", "2e", 0.3296, 0.25, 0.6508]], "relaxed_in": "r²SCAN", "starting_structure": "a guess, made by putting other elements into another crystal's structure, and relaxing or resizing it with learned potentials"}, "values": {"electron_mass_mₑ": 0.49, "electron_masses_by_direction_mₑ": {"normal to the bc plane": 0.41, "along b": 0.53, "along c": 0.56}, "electron_density_of_states_mass_mₑ": 0.49, "effective_density_of_conduction_states_at_300_K_per_cm3": 8.6e+18, "conduction_bottom_at": "Γ", "distance_to_the_next_conduction_band_eV": 1.25, "hole_mass_mₑ": 7.1, "hole_masses_by_direction_mₑ": {"along b": 4.2, "at 23° from a": 6.7, "at 14° from [101]": 27}, "hole_density_of_states_mass_mₑ": 12, "effective_density_of_valence_states_at_300_K_per_cm3": 1e+21, "valence_top_at": "Γ", "distance_to_the_next_valence_band_eV": 0.0}, "ground_state": {"method": "r²SCAN", "program": "dft", "energy_above_hull_meV_per_atom": 0, "magnetic_order": "none"}, "run_times": {"this_property": ["r²SCAN single point with band energies, 6 runs (22 atoms, 36 k-points): from 7 s (bands at 62 k-points) to 14 s (bands at 320 k-points) on 16 vCPUs, summing to 69 s.", "r²SCAN single point with band energies (22 atoms, 36 k-points, bands at 1 k-point): 8 s on 4 vCPUs (AMD EPYC).", "BoltzTraP2, band interpolation and Boltzmann transport (22 atoms, 7 bands, 634 irreducible k-points): 20 s on 4 vCPUs (Intel Xeon).", "Together these used 20 vCPU-minutes."]}}